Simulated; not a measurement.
{"material": "Fm-3m Rb₂Se(111) on P-6m2 GaSe(0001)", "family": "junctions of semiconductors and insulators", "design": {"substrate": "GaSe", "film": "Rb2Se", "fit": 1}, "method": "One abrupt interface between two stoichiometric slabs in vacuum, at 0 K, with the film strained to the substrate. Indices are on the axes of each space group's standard setting. Each crystal was relaxed beforehand in r²SCAN+rVV10 in VASP. The learned potential PET-MAD ranked its faces and endings, and with D3 chose the arrangement, and but for magnetic metals and some other magnets set the film's thinning and inner displacements and each slab's far face, which DFT holds as they are. r²SCAN+rVV10 in our DFT code (PAW, 480 eV, dipole correction) relaxed up to 6 Å on each side of the interface, and the same atoms of each slab alone, for up to three pairs of endings. The values are those of the pair with the highest work of separation less the cost of its two cuts, which is the potential's less what the bare slabs gain in DFT. Band edges are those of the unstrained bulk crystals in HSE06, plus any spin–orbit shift from r²SCAN in VASP, lined up by the atoms' potentials in each slab's middle, and followed to the interface along any field there.", "check_against_measurements": {"summary": "The valence offsets were compared with published measurements on 103 pairs, whatever face was measured, and the conduction offsets on 40, many of them derived from measured gaps. They were 0.91 and 0.93 eV off (root mean square). Half of the valence offsets were within 0.38 eV, but 19 missed by over 1 eV, and the worst by 3.9 eV. Sorted afterwards, those with a face that is said to be made neutral by a partly filled plane, or with a warning of a field, did no better than predicting no change, and those with a gap of over 6 eV were about 1.2 eV off. The work and the dipole are unchecked. About a fifth of the library was added after this comparison: most of its magnets, ordered alloys and semimetals, every crystal of over 24 atoms, and those with Pr, Nd or a noble gas.", "properties": {"valence offset": {"bar": "missed, with a mean error in a change of 0.92 eV, against a bar of 0.35 and 1.76 for predicting no change", "least_change_taken_as_resolved": "0.95 eV"}, "conduction offset": {"bar": "missed, with a mean error in a change of 0.70 eV, against a bar of 0.35 and 1.42 for predicting no change", "least_change_taken_as_resolved": "0.95 eV"}}}, "known_limit": "Our DFT code often warns that a k-mesh, which is shifted off Γ, lacks the crystal's symmetry. For 107 bulk crystals with that warning, the HSE06 gaps were within 0.1 eV of VASP's. Its effect on the slabs is untested.", "warnings": ["Nothing tests how far the two crystals would react in time, or whether this interface could be grown. Other faces, endings or oxygen contents can give very different values."], "substrate": {"formula": "GaSe", "space_group": "P-6m2", "lattice_lengths_A": [3.76, 3.76, 16.028], "face": "(0001)", "cells_in_the_ending": 1, "outer_planes_before_relaxing": "Se, Ga at 1.2 Å", "on_the_relaxed_bare_face": "each element's outermost atom lies at a depth of 0.0 Å for Se and 1.2 Å for Ga", "hse06_gap_eV": 1.78, "r2scan_rvv10_gap_without_spin_orbit_coupling_eV": 1.39, "spin_orbit_coupling_included": true, "bare_ionisation_energy_eV": 5.43, "bare_electron_affinity_eV": 3.65}, "film": {"formula": "Rb2Se", "space_group": "Fm-3m", "lattice_lengths_A": [7.993, 7.993, 7.993], "face": "(111)", "cells_in_the_ending": 1, "outer_planes_before_relaxing": "Rb, Se at 1.2 Å, Rb at 2.3 Å", "on_the_relaxed_bare_face": "each element's outermost atom lies at a depth of 0.0 Å for Rb and 1.1 Å for Se", "note": "The lattice lengths are the unstrained crystal's, and the bare levels the strained film's.", "hse06_gap_eV": 2.63, "r2scan_rvv10_gap_without_spin_orbit_coupling_eV": 2.12, "spin_orbit_coupling_included": true, "bare_ionisation_energy_eV": 3.51, "bare_electron_affinity_eV": 0.87}, "fit": "3 cells of Rb₂Se(111) on 7 of GaSe(0001), with [1-21] along [5-4-10], in 85.7 Å² and 148 atoms; the film is strained by +1.6% and +1.6% in the plane and −1.3% along its normal", "values": {"valence_offset_eV": 1.09, "conduction_offset_eV": 1.94, "work_of_separation_J_per_m2": 0.18, "shortest_distance_across_A": 3.43, "interface_dipole_eV": -0.84, "alignment": "staggered (type II), with the lower conduction edge in GaSe and the higher valence edge in Rb₂Se"}, "standard_errors": {"interface_dipole_eV": 0.01, "shortest_distance_across_A": 0.02}, "definitions": {"valence_offset_eV": "The film's valence edge less the substrate's.", "conduction_offset_eV": "The film's conduction edge less the substrate's.", "work_of_separation_J_per_m2": "The energy to part the interface into two relaxed slabs, with the film still strained.", "shortest_distance_across_A": "The shortest distance between an atom of the substrate and one of the film.", "interface_dipole_eV": "How far joining raises the film's levels against the substrate's, from where a common vacuum level puts them.", "standard_errors": "Rough allowances for tied endings, a field in a slab, charge in r²SCAN's bands or a semimetal's gap on the k-mesh. They aren't statistical, and leave out the method's own error."}, "search": ["the learned potential PET-MAD, with D3's dispersion, relaxed 32 placings of 2 pairs of endings, and has a work of separation of 0.30 J/m² for this one", "GaSe ends, before relaxing and in one cell of its face, in Se, Ga at 1.2 Å", "Rb₂Se ends, before relaxing and in one cell of its face, in Rb, Se at 1.2 Å, Rb at 2.3 Å"], "other_endings": ["in the same DFT with GaSe ending in another arrangement of the same planes, which ranks 0.00 J/m² behind: valence offset +1.09 eV, conduction offset +1.95 eV, dipole −0.81 eV and work of separation 0.18 J/m², with a bare ionisation energy of 5.41 eV for GaSe and Rb–Se nearest across (its joined cell's furthest atom, of Rb, moved 0.18 Å)", "another pair of endings ties with the first, in this ranking or in the potential's alone, so its values could have come first"], "bonding": "shortest distance across 3.43 Å (Rb–Se, the film's atom first); contacts within 1.17 times their covalent radii and 0.7 Å of both atoms' shortest: Rb–Se 8.2 per nm² at 3.43–3.84 Å", "structure": {"cell_A": [[-1.88, 9.768, 0.0], [-7.52, -6.512, 0.0], [0.0, 0.0, 61.44]], "symbols": "Se Ga Ga Se Se Ga Ga Se Se Ga Ga Se Se Ga Ga Se Se Ga Ga Se Se Ga Ga Se Se Ga Ga Se Se Ga Ga Se Se Ga Ga Se Se Ga Ga Se Se Ga Ga Se Se Ga Ga Se Se Ga Ga Se Se Ga Ga Se Se Ga Ga Se Se Ga Ga Se Se Ga Ga Se Se Ga Ga Se Se Ga Ga Se Se Ga Ga Se Se Ga Ga Se Se Ga Ga Se Se Ga Ga Se Se Ga Ga Se Se Ga Ga Se Se Ga Ga Se Se Ga Ga Se Se Ga Ga Se Rb Se Rb Rb Se Rb Rb Se Rb Rb Se Rb Rb Se Rb Rb Se Rb Rb Se Rb Rb Se Rb Rb Se Rb Rb Se Rb Rb Se Rb Rb Se Rb", "substrate_atoms": 112, "positions_from_the_learned_potential_A": [[-3.76, -2.17, 6.76], [-5.64, -3.25, 7.92], [-5.64, -3.26, 10.36], [-3.76, -2.17, 11.52], [-5.64, -3.26, 14.79], [-5.64, -1.09, 15.95], [-5.64, -1.09, 18.38], [-5.64, -3.26, 19.53], [-3.76, -2.17, 22.8], [-5.64, -3.26, 23.96], [-5.64, -3.26, 26.39], [-3.76, -2.17, 27.55], [-5.64, -3.26, 30.82], [-5.64, -1.08, 31.97], [-5.64, -1.09, 34.42], [-5.64, -3.25, 35.62], [-5.64, 1.09, 6.76], [-7.52, 0.0, 7.92], [-7.52, -0.0, 10.36], [-5.64, 1.09, 11.52], [-7.52, -0.0, 14.79], [-7.52, 2.17, 15.95], [-7.52, 2.17, 18.38], [-7.52, -0.0, 19.53], [-5.64, 1.09, 22.8], [-7.52, -0.0, 23.96], [-7.52, -0.0, 26.39], [-5.64, 1.09, 27.55], [-7.52, -0.0, 30.82], [-7.52, 2.17, 31.96], [-7.55, 2.16, 34.4], [-7.52, 0.0, 35.61], [-1.88, 1.09, 6.76], [-3.76, 0.0, 7.92], [-3.76, -0.0, 10.36], [-1.88, 1.09, 11.52], [-3.76, -0.0, 14.79], [-3.76, 2.17, 15.95], [-3.76, 2.17, 18.38], [-3.76, -0.0, 19.53], [-1.88, 1.09, 22.8], [-3.76, -0.0, 23.96], [-3.76, -0.0, 26.39], [-1.88, 1.09, 27.55], [-3.76, -0.0, 30.82], [-3.76, 2.17, 31.96], [-3.73, 2.15, 34.4], [-3.75, -0.01, 35.59], [-3.76, 4.34, 6.76], [-5.64, 3.26, 7.92], [-5.64, 3.26, 10.36], [-3.76, 4.34, 11.52], [-5.64, 3.26, 14.79], [-5.64, 5.43, 15.95], [-5.64, 5.43, 18.38], [-5.64, 3.26, 19.53], [-3.76, 4.34, 22.8], [-5.64, 3.26, 23.96], [-5.64, 3.26, 26.39], [-3.76, 4.34, 27.55], [-5.64, 3.26, 30.82], [-5.64, 5.43, 31.96], [-5.63, 5.46, 34.4], [-5.63, 3.25, 35.52], [-7.52, 4.34, 6.76], [-0.0, 0.0, 7.92], [-9.4, 3.26, 10.36], [-7.52, 4.34, 11.52], [0.0, 0.0, 14.79], [-7.52, -4.34, 15.95], [-7.52, -4.34, 18.38], [0.0, 0.0, 19.53], [-7.52, 4.34, 22.8], [0.0, 0.0, 23.96], [0.0, 0.0, 26.39], [-7.52, 4.34, 27.55], [0.0, 0.0, 30.82], [-7.52, -4.34, 31.98], [-7.51, -4.35, 34.43], [-1.88, 9.76, 35.61], [-7.52, -2.17, 6.76], [-1.88, 3.26, 7.92], [-1.88, 3.26, 10.36], [-7.52, -2.17, 11.52], [-1.88, 3.26, 14.79], [-1.88, 5.43, 15.95], [-1.88, 5.43, 18.38], [-1.88, 3.26, 19.53], [-7.52, -2.17, 22.8], [-1.88, 3.26, 23.96], [-1.88, 3.26, 26.39], [-7.52, -2.17, 27.55], [-1.88, 3.26, 30.82], [-1.88, 5.43, 31.97], [-1.88, 5.43, 34.42], [-1.87, 3.25, 35.61], [-1.88, 7.6, 6.76], [-3.76, 6.51, 7.92], [-3.76, 6.51, 10.36], [-1.88, 7.6, 11.52], [-3.76, 6.51, 14.79], [-1.88, -1.09, 15.95], [-1.88, -1.09, 18.38], [-3.76, 6.51, 19.53], [-1.88, 7.6, 22.8], [-3.76, 6.51, 23.96], [-3.76, 6.51, 26.39], [-1.88, 7.6, 27.55], [-3.76, 6.51, 30.82], [-1.88, -1.09, 31.96], [-1.87, -1.09, 34.4], [-3.76, 6.52, 35.61], [-4.54, -3.23, 54.68], [-5.17, 0.03, 53.55], [-2.03, -1.06, 52.39], [-5.16, 0.03, 50.07], [-2.03, -1.06, 48.96], [-4.53, -3.23, 47.85], [-2.03, -1.06, 45.52], [-4.53, -3.23, 44.41], [-5.16, 0.02, 43.29], [-4.53, -3.2, 40.91], [-5.16, 0.02, 39.9], [-2.01, -1.05, 38.63], [-8.3, 1.12, 54.68], [-7.05, -5.4, 53.55], [-5.79, 3.28, 52.39], [-7.04, -5.4, 50.07], [-5.79, 3.28, 48.96], [-8.29, 1.11, 47.85], [-5.79, 3.28, 45.52], [-8.29, 1.11, 44.41], [-7.04, -5.4, 43.29], [-8.32, 1.09, 40.91], [-7.05, -5.39, 39.91], [-5.8, 3.29, 38.9], [-2.66, 2.2, 54.68], [-3.29, 5.46, 53.55], [-7.67, -2.14, 52.39], [-3.28, 5.45, 50.07], [-7.67, -2.15, 48.96], [-2.65, 2.2, 47.85], [-7.67, -2.15, 45.52], [-2.65, 2.19, 44.41], [-3.28, 5.45, 43.29], [-2.63, 2.19, 40.9], [-3.26, 5.45, 39.9], [-7.64, -2.14, 38.63]], "relaxed_positions_A": [[-3.76, -2.17, 6.76], [-5.64, -3.25, 7.92], [-5.64, -3.26, 10.36], [-3.76, -2.17, 11.52], [-5.64, -3.26, 14.79], [-5.64, -1.09, 15.95], [-5.64, -1.09, 18.38], [-5.64, -3.26, 19.53], [-3.76, -2.17, 22.8], [-5.64, -3.26, 23.96], [-5.64, -3.26, 26.39], [-3.76, -2.17, 27.55], [-5.64, -3.26, 30.82], [-5.64, -1.08, 31.98], [-5.64, -1.09, 34.42], [-5.64, -3.26, 35.58], [-5.64, 1.09, 6.76], [-7.52, 0.0, 7.92], [-7.52, -0.0, 10.36], [-5.64, 1.09, 11.52], [-7.52, 0.0, 14.79], [-7.52, 2.17, 15.95], [-7.52, 2.17, 18.38], [-7.52, 0.0, 19.53], [-5.64, 1.09, 22.8], [-7.52, 0.0, 23.96], [-7.52, 0.0, 26.39], [-5.64, 1.09, 27.55], [-7.52, 0.0, 30.82], [-7.53, 2.17, 31.97], [-7.55, 2.16, 34.4], [-7.52, 0.0, 35.58], [-1.88, 1.09, 6.76], [-3.76, 0.0, 7.92], [-3.76, -0.0, 10.36], [-1.88, 1.09, 11.52], [-3.76, 0.0, 14.79], [-3.76, 2.17, 15.95], [-3.76, 2.17, 18.38], [-3.76, 0.0, 19.53], [-1.88, 1.09, 22.8], [-3.76, 0.0, 23.96], [-3.76, 0.0, 26.39], [-1.88, 1.09, 27.55], [-3.76, 0.0, 30.82], [-3.76, 2.17, 31.96], [-3.74, 2.15, 34.39], [-3.76, -0.0, 35.58], [-3.76, 4.34, 6.76], [-5.64, 3.26, 7.92], [-5.64, 3.26, 10.36], [-3.76, 4.34, 11.52], [-5.64, 3.26, 14.79], [-5.64, 5.43, 15.95], [-5.64, 5.43, 18.38], [-5.64, 3.26, 19.53], [-3.76, 4.34, 22.8], [-5.64, 3.26, 23.96], [-5.64, 3.26, 26.39], [-3.76, 4.34, 27.55], [-5.64, 3.26, 30.82], [-5.64, 5.43, 31.97], [-5.63, 5.46, 34.4], [-5.64, 3.26, 35.49], [-7.52, 4.34, 6.76], [-0.0, 0.0, 7.92], [-9.4, 3.26, 10.36], [-7.52, 4.34, 11.52], [0.0, 0.0, 14.79], [-7.52, -4.34, 15.95], [-7.52, -4.34, 18.38], [0.0, 0.0, 19.53], [-7.52, 4.34, 22.8], [0.0, 0.0, 23.96], [0.0, 0.0, 26.39], [-7.52, 4.34, 27.55], [0.0, 0.0, 30.82], [-7.52, -4.34, 31.98], [-7.52, -4.35, 34.42], [-1.88, 9.76, 35.59], [-7.52, -2.17, 6.76], [-1.88, 3.26, 7.92], [-1.88, 3.26, 10.36], [-7.52, -2.17, 11.52], [-1.88, 3.26, 14.79], [-1.88, 5.43, 15.95], [-1.88, 5.43, 18.38], [-1.88, 3.26, 19.53], [-7.52, -2.17, 22.8], [-1.88, 3.26, 23.96], [-1.88, 3.26, 26.39], [-7.52, -2.17, 27.55], [-1.88, 3.26, 30.82], [-1.88, 5.43, 31.98], [-1.89, 5.43, 34.42], [-1.88, 3.25, 35.57], [-1.88, 7.6, 6.76], [-3.76, 6.51, 7.92], [-3.76, 6.51, 10.36], [-1.88, 7.6, 11.52], [-3.76, 6.51, 14.79], [-1.88, -1.09, 15.95], [-1.88, -1.09, 18.38], [-3.76, 6.51, 19.53], [-1.88, 7.6, 22.8], [-3.76, 6.51, 23.96], [-3.76, 6.51, 26.39], [-1.88, 7.6, 27.55], [-3.76, 6.51, 30.82], [-1.88, -1.09, 31.97], [-1.88, -1.09, 34.39], [-3.76, 6.52, 35.59], [-4.53, -3.23, 54.61], [-5.16, 0.03, 53.48], [-2.02, -1.06, 52.31], [-5.15, 0.02, 50.0], [-2.02, -1.06, 48.88], [-4.52, -3.23, 47.77], [-2.02, -1.06, 45.44], [-4.52, -3.23, 44.33], [-5.15, 0.02, 43.22], [-4.53, -3.21, 40.89], [-5.14, 0.01, 39.77], [-2.01, -1.06, 38.67], [-8.29, 1.11, 54.61], [-7.04, -5.4, 53.48], [-5.78, 3.28, 52.31], [-7.03, -5.4, 50.0], [-5.78, 3.28, 48.88], [-8.28, 1.11, 47.77], [-5.78, 3.28, 45.44], [-8.28, 1.11, 44.33], [-7.03, -5.4, 43.22], [-8.3, 1.09, 40.89], [-7.04, -5.39, 39.78], [-5.78, 3.28, 38.91], [-2.65, 2.2, 54.61], [-3.28, 5.46, 53.48], [-7.66, -2.14, 52.31], [-3.27, 5.45, 50.0], [-7.66, -2.15, 48.88], [-2.64, 2.2, 47.77], [-7.66, -2.15, 45.44], [-2.64, 2.19, 44.33], [-3.27, 5.45, 43.22], [-2.62, 2.19, 40.89], [-3.25, 5.46, 39.77], [-7.64, -2.15, 38.66]], "largest_force_eV_per_A": 0.016}, "run_times": ["structure search with the learned potential PET-MAD and D3 (148 atoms): 169 s on 16 vCPUs (AMD EPYC).", "r²SCAN+rVV10 potentials and edges of a bulk crystal in our DFT code, 2 runs (3 to 8 atoms): 5 s each on 16 vCPUs (AMD EPYC).", "HSE06 band edges of a bulk crystal in our DFT code, 2 runs (3 to 8 atoms): 5 to 9 s each on 16 vCPUs (AMD EPYC).", "r²SCAN+rVV10 relaxation of a slab in our DFT code, 5 runs (36 to 148 atoms): 39 to 661 s each on 16 vCPUs (AMD EPYC, Intel Xeon).", "r²SCAN+rVV10 single point of a slab in our DFT code, 2 runs (148 atoms): 301 to 317 s each on 60 vCPUs (Intel Xeon).", "r²SCAN+rVV10 single point of a slab in our DFT code, 3 runs (36 to 112 atoms): 50 to 385 s each on 16 vCPUs (AMD EPYC, Intel Xeon)."]}